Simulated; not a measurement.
{"material": "P4/nmm LaSF(001) on F-43m SiC(110)", "family": "junctions of semiconductors and insulators", "design": {"substrate": "SiC", "film": "LaSF", "fit": 1}, "method": "One abrupt interface between two stoichiometric slabs in vacuum, at 0 K, with the film strained to the substrate. Indices are on the axes of each space group's standard setting. Each crystal was relaxed beforehand in r²SCAN+rVV10 in VASP. The learned potential PET-MAD ranked its faces and endings, and with D3 chose the arrangement, and but for magnetic metals and some other magnets set the film's thinning and inner displacements and each slab's far face, which DFT holds as they are. r²SCAN+rVV10 in our DFT code (PAW, 480 eV, dipole correction) relaxed up to 6 Å on each side of the interface, and the same atoms of each slab alone, for up to three pairs of endings. The values are those of the pair with the highest work of separation less the cost of its two cuts, which is the potential's less what the bare slabs gain in DFT. Band edges are those of the unstrained bulk crystals in HSE06, plus any spin–orbit shift from r²SCAN in VASP, lined up by the atoms' potentials in each slab's middle, and followed to the interface along any field there.", "check_against_measurements": {"summary": "The valence offsets were compared with published measurements on 103 pairs, whatever face was measured, and the conduction offsets on 40, many of them derived from measured gaps. They were 0.91 and 0.93 eV off (root mean square). Half of the valence offsets were within 0.38 eV, but 19 missed by over 1 eV, and the worst by 3.9 eV. Sorted afterwards, those with a face that is said to be made neutral by a partly filled plane, or with a warning of a field, did no better than predicting no change, and those with a gap of over 6 eV were about 1.2 eV off. The work and the dipole are unchecked. About a fifth of the library was added after this comparison: most of its magnets, ordered alloys and semimetals, every crystal of over 24 atoms, and those with Pr, Nd or a noble gas.", "properties": {"valence offset": {"bar": "missed, with a mean error in a change of 0.92 eV, against a bar of 0.35 and 1.76 for predicting no change", "least_change_taken_as_resolved": "0.95 eV"}, "conduction offset": {"bar": "missed, with a mean error in a change of 0.70 eV, against a bar of 0.35 and 1.42 for predicting no change", "least_change_taken_as_resolved": "0.95 eV"}}}, "known_limit": "Our DFT code often warns that a k-mesh, which is shifted off Γ, lacks the crystal's symmetry. For 107 bulk crystals with that warning, the HSE06 gaps were within 0.1 eV of VASP's. Its effect on the slabs is untested.", "warnings": ["Nothing tests how far the two crystals would react in time, or whether this interface could be grown. Other faces, endings or oxygen contents can give very different values."], "substrate": {"formula": "SiC", "space_group": "F-43m", "lattice_lengths_A": [4.35, 4.35, 4.35], "face": "(110)", "cells_in_the_ending": 1, "outer_planes_before_relaxing": "SiC, SiC at 1.5 Å", "on_the_relaxed_bare_face": "each element's outermost atom lies at a depth of 0.0 Å for C and 0.2 Å for Si", "hse06_gap_eV": 2.22, "r2scan_rvv10_gap_without_spin_orbit_coupling_eV": 1.68, "spin_orbit_coupling_included": false, "bare_ionisation_energy_eV": 6.71, "bare_electron_affinity_eV": 4.49}, "film": {"formula": "LaSF", "space_group": "P4/nmm", "lattice_lengths_A": [4.039, 4.039, 6.932], "face": "(001)", "cells_in_the_ending": 1, "outer_planes_before_relaxing": "S, La at 0.8 Å, F₂ at 2.4 Å", "on_the_relaxed_bare_face": "each element's outermost atom lies at a depth of 0.0 Å for S, 0.9 Å for La and 2.5 Å for F", "note": "The lattice lengths are the unstrained crystal's, and the bare levels the strained film's.", "hse06_gap_eV": 2.35, "r2scan_rvv10_gap_without_spin_orbit_coupling_eV": 1.82, "spin_orbit_coupling_included": true, "bare_ionisation_energy_eV": 7.02, "bare_electron_affinity_eV": 4.67}, "fit": "5 cells of LaSF(001) on 6 of SiC(110), with [2-10] along [001], in 80.3 Å² and 234 atoms; the film is strained by +2.2% and −3.6% in the plane and +0.9% along its normal", "values": {"valence_offset_eV": -1.02, "conduction_offset_eV": -0.89, "work_of_separation_J_per_m2": 0.86, "shortest_distance_across_A": 1.84, "interface_dipole_eV": -0.71, "alignment": "staggered (type II), with the lower conduction edge in LaSF and the higher valence edge in SiC"}, "standard_errors": {}, "definitions": {"valence_offset_eV": "The film's valence edge less the substrate's.", "conduction_offset_eV": "The film's conduction edge less the substrate's.", "work_of_separation_J_per_m2": "The energy to part the interface into two relaxed slabs, with the film still strained.", "shortest_distance_across_A": "The shortest distance between an atom of the substrate and one of the film.", "interface_dipole_eV": "How far joining raises the film's levels against the substrate's, from where a common vacuum level puts them."}, "search": ["the learned potential PET-MAD, with D3's dispersion, relaxed 32 placings, and has a work of separation of 0.95 J/m² for this one", "SiC ends, before relaxing and in one cell of its face, in SiC, SiC at 1.5 Å", "LaSF ends, before relaxing and in one cell of its face, in S, La at 0.8 Å, F₂ at 2.4 Å"], "other_endings": [], "bonding": "shortest distance across 1.84 Å (S–C, the film's atom first); contacts within 1.17 times their covalent radii and 0.7 Å of both atoms' shortest: S–C 1.2 per nm² at 1.84 Å, S–Si 5.0 per nm² at 2.25–2.38 Å, La–C 6.2 per nm² at 2.75–3.27 Å, La–Si 3.7 per nm² at 3.04–3.45 Å", "structure": {"cell_A": [[0.0, 8.701, 0.0], [-9.228, 0.0, 0.0], [0.0, 0.0, 51.2]], "symbols": "Si C Si C Si C Si C Si C Si C Si C Si C Si C Si C Si C Si C Si C Si C Si C Si C Si C Si C Si C Si C Si C Si C Si C Si C Si C Si C Si C Si C Si C Si C Si C Si C Si C Si C Si C Si C Si C Si C Si C Si C Si C Si C Si C Si C Si C Si C Si C Si C Si C Si C Si C Si C Si C Si C Si C Si C Si C Si C Si C Si C Si C Si C Si C Si C Si C Si C Si C Si C Si C Si C Si C Si C S La F F La S S La F F La S S La F F La S S La F F La S S La F F La S S La F F La S S La F F La S S La F F La S S La F F La S S La F F La S S La F F La S S La F F La S S La F F La S S La F F La S S La F F La S", "substrate_atoms": 144, "positions_from_the_learned_potential_A": [[-4.62, 1.95, 6.92], [-6.15, 1.13, 6.68], [-6.15, 0.0, 8.15], [-4.62, 3.29, 8.19], [-4.62, 2.17, 9.76], [-6.15, 1.08, 9.74], [-6.15, 0.0, 11.28], [-4.62, 3.27, 11.28], [-4.61, 2.18, 12.81], [-6.15, 1.09, 12.81], [-6.15, 0.0, 14.35], [-4.61, 3.26, 14.35], [-4.61, 2.18, 15.89], [-6.15, 1.09, 15.89], [-6.15, 0.0, 17.43], [-4.61, 3.26, 17.43], [-4.62, 2.17, 18.96], [-6.16, 1.08, 18.97], [-6.16, 8.68, 20.5], [-4.62, 3.26, 20.49], [-4.64, 2.15, 22.05], [-6.17, 1.05, 22.07], [-6.25, 8.52, 23.51], [-4.59, 3.29, 23.49], [-4.62, 6.3, 6.92], [-6.15, 5.48, 6.68], [-6.15, 4.35, 8.15], [-4.62, 7.64, 8.19], [-4.62, 6.52, 9.76], [-6.15, 5.43, 9.74], [-6.15, 4.35, 11.28], [-4.62, 7.62, 11.28], [-4.61, 6.53, 12.81], [-6.15, 5.44, 12.81], [-6.15, 4.35, 14.35], [-4.61, 7.61, 14.35], [-4.61, 6.53, 15.89], [-6.15, 5.44, 15.89], [-6.15, 4.35, 17.43], [-4.61, 7.61, 17.43], [-4.62, 6.53, 18.97], [-6.15, 5.44, 18.96], [-6.15, 4.36, 20.49], [-4.61, 7.62, 20.51], [-4.61, 6.59, 22.11], [-6.13, 5.5, 22.02], [-6.08, 4.29, 23.41], [-4.62, 7.72, 23.61], [-1.54, 1.95, 6.92], [-3.08, 1.13, 6.68], [-3.08, 0.0, 8.15], [-1.54, 3.29, 8.19], [-1.54, 2.17, 9.76], [-3.08, 1.08, 9.74], [-3.08, 0.0, 11.28], [-1.54, 3.27, 11.28], [-1.54, 2.18, 12.81], [-3.08, 1.09, 12.81], [-3.08, 0.0, 14.35], [-1.54, 3.26, 14.35], [-1.54, 2.18, 15.89], [-3.08, 1.09, 15.89], [-3.08, 0.0, 17.43], [-1.54, 3.26, 17.43], [-1.54, 2.17, 18.96], [-3.07, 1.09, 18.96], [-3.07, 8.7, 20.49], [-1.54, 3.26, 20.49], [-1.53, 2.17, 22.03], [-3.07, 1.13, 21.99], [-3.17, 0.07, 23.48], [-1.53, 3.26, 23.52], [-1.54, 6.3, 6.92], [-3.08, 5.48, 6.68], [-3.08, 4.35, 8.15], [-1.54, 7.64, 8.19], [-1.54, 6.52, 9.76], [-3.08, 5.43, 9.74], [-3.08, 4.35, 11.28], [-1.54, 7.62, 11.28], [-1.54, 6.53, 12.81], [-3.08, 5.44, 12.81], [-3.08, 4.35, 14.35], [-1.54, 7.61, 14.35], [-1.54, 6.53, 15.89], [-3.08, 5.44, 15.89], [-3.08, 4.35, 17.43], [-1.54, 7.61, 17.43], [-1.53, 6.53, 18.97], [-3.08, 5.45, 18.95], [-3.09, 4.35, 20.47], [-1.53, 7.61, 20.53], [-1.53, 6.51, 22.06], [-3.08, 5.49, 22.03], [-3.05, 4.13, 23.25], [-1.61, 7.71, 23.56], [-7.69, 1.95, 6.92], [-0.0, 1.13, 6.68], [-0.0, 0.0, 8.15], [-7.69, 3.29, 8.19], [-7.69, 2.17, 9.76], [-0.0, 1.08, 9.74], [-0.0, 0.0, 11.28], [-7.69, 3.27, 11.28], [-7.69, 2.18, 12.81], [0.0, 1.09, 12.81], [-9.23, 0.0, 14.35], [-7.69, 3.26, 14.35], [-7.69, 2.18, 15.89], [-9.23, 1.09, 15.89], [-9.23, 0.0, 17.43], [-7.69, 3.26, 17.43], [-7.69, 2.18, 18.97], [-0.0, 1.09, 18.96], [-9.21, 8.7, 20.49], [-7.69, 3.27, 20.5], [-7.64, 2.18, 22.06], [-9.21, 1.11, 22.01], [-9.19, 8.66, 23.48], [-7.55, 3.27, 23.52], [-7.69, 6.3, 6.92], [-0.0, 5.48, 6.68], [-0.0, 4.35, 8.15], [-7.69, 7.64, 8.19], [-7.69, 6.52, 9.76], [-0.0, 5.43, 9.74], [-0.0, 4.35, 11.28], [-7.69, 7.62, 11.28], [-7.69, 6.53, 12.81], [0.0, 5.44, 12.81], [-9.23, 4.35, 14.35], [-7.69, 7.61, 14.35], [-7.69, 6.53, 15.89], [-9.23, 5.44, 15.89], [-9.23, 4.35, 17.43], [-7.69, 7.61, 17.43], [-7.69, 6.52, 18.96], [-0.0, 5.44, 18.98], [-0.0, 4.34, 20.52], [-7.7, 7.6, 20.5], [-7.72, 6.5, 22.05], [-0.01, 5.41, 22.12], [-9.15, 4.1, 23.53], [-7.78, 7.51, 23.55], [-8.07, 6.28, 44.52], [-7.15, 0.19, 43.6], [-8.99, 8.02, 41.96], [-6.22, 7.15, 41.99], [-8.08, 6.28, 40.36], [-7.15, 0.19, 39.52], [-8.07, 6.28, 37.41], [-7.15, 0.19, 36.57], [-8.99, 8.02, 34.96], [-6.23, 7.15, 34.97], [-8.07, 6.28, 33.36], [-7.15, 0.19, 32.52], [-8.07, 6.28, 30.42], [-7.13, 0.21, 29.62], [-8.96, 8.09, 27.87], [-6.25, 7.15, 27.97], [-8.05, 6.52, 26.22], [-6.8, 0.42, 25.6], [-4.38, 8.02, 44.52], [-3.46, 1.93, 43.6], [-5.3, 1.06, 41.96], [-2.53, 0.19, 41.99], [-4.38, 8.02, 40.36], [-3.46, 1.93, 39.52], [-4.38, 8.02, 37.41], [-3.46, 1.93, 36.57], [-5.3, 1.06, 34.96], [-2.53, 0.19, 34.97], [-4.38, 8.02, 33.36], [-3.46, 1.93, 32.52], [-4.38, 8.02, 30.42], [-3.45, 1.9, 29.61], [-5.2, 1.07, 27.99], [-2.46, 0.08, 27.95], [-4.38, 7.86, 26.42], [-3.21, 1.37, 25.33], [-6.23, 2.8, 44.52], [-5.31, 5.41, 43.6], [-7.15, 4.54, 41.96], [-4.38, 3.67, 41.99], [-6.23, 2.8, 40.36], [-5.3, 5.41, 39.52], [-6.22, 2.8, 37.41], [-5.3, 5.41, 36.57], [-7.15, 4.54, 34.96], [-4.38, 3.67, 34.97], [-6.23, 2.8, 33.36], [-5.3, 5.41, 32.52], [-6.22, 2.8, 30.42], [-5.32, 5.39, 29.63], [-7.1, 4.59, 28.01], [-4.35, 3.6, 27.83], [-6.26, 2.91, 26.37], [-5.59, 5.41, 25.36], [-2.54, 4.54, 44.52], [-1.62, 7.15, 43.6], [-3.46, 6.28, 41.96], [-0.69, 5.41, 41.99], [-2.54, 4.54, 40.36], [-1.61, 7.15, 39.52], [-2.53, 4.54, 37.41], [-1.61, 7.15, 36.57], [-3.46, 6.28, 34.96], [-0.69, 5.41, 34.97], [-2.53, 4.54, 33.36], [-1.61, 7.15, 32.52], [-2.53, 4.54, 30.42], [-1.61, 7.15, 29.63], [-3.48, 6.13, 27.87], [-0.83, 5.55, 27.97], [-2.57, 4.4, 26.32], [-1.61, 6.95, 25.24], [-0.69, 1.06, 44.52], [-9.0, 3.67, 43.6], [-1.61, 2.8, 41.96], [-8.07, 1.93, 41.99], [-0.69, 1.06, 40.36], [-8.99, 3.67, 39.52], [-0.69, 1.06, 37.41], [-8.99, 3.67, 36.57], [-1.61, 2.8, 34.96], [-8.07, 1.93, 34.97], [-0.69, 1.06, 33.36], [-8.99, 3.67, 32.52], [-0.69, 1.06, 30.42], [-9.01, 3.71, 29.58], [-1.69, 2.76, 27.9], [-8.06, 1.98, 27.95], [-0.61, 1.1, 26.35], [-9.05, 3.99, 25.82]], "relaxed_positions_A": [[-4.62, 1.95, 6.92], [-6.15, 1.13, 6.68], [-6.15, 0.0, 8.15], [-4.62, 3.29, 8.19], [-4.62, 2.17, 9.76], [-6.15, 1.08, 9.74], [-6.15, 0.0, 11.28], [-4.62, 3.27, 11.28], [-4.61, 2.18, 12.81], [-6.15, 1.09, 12.81], [-6.15, 0.0, 14.35], [-4.61, 3.26, 14.35], [-4.61, 2.18, 15.89], [-6.15, 1.09, 15.89], [-6.15, 0.0, 17.43], [-4.61, 3.26, 17.43], [-4.62, 2.17, 18.97], [-6.16, 1.08, 18.98], [-6.16, 8.69, 20.52], [-4.63, 3.25, 20.5], [-4.63, 2.15, 22.07], [-6.17, 1.05, 22.09], [-6.26, 8.51, 23.52], [-4.59, 3.29, 23.54], [-4.62, 6.3, 6.92], [-6.15, 5.48, 6.68], [-6.15, 4.35, 8.15], [-4.62, 7.64, 8.19], [-4.62, 6.52, 9.76], [-6.15, 5.43, 9.74], [-6.15, 4.35, 11.28], [-4.62, 7.62, 11.28], [-4.61, 6.53, 12.81], [-6.15, 5.44, 12.81], [-6.15, 4.35, 14.35], [-4.61, 7.61, 14.35], [-4.61, 6.53, 15.89], [-6.15, 5.44, 15.89], [-6.15, 4.35, 17.43], [-4.61, 7.61, 17.43], [-4.62, 6.54, 18.98], [-6.15, 5.44, 18.96], [-6.15, 4.36, 20.5], [-4.61, 7.63, 20.52], [-4.62, 6.59, 22.11], [-6.13, 5.49, 22.01], [-6.08, 4.31, 23.42], [-4.62, 7.71, 23.63], [-1.54, 1.95, 6.92], [-3.08, 1.13, 6.68], [-3.08, 0.0, 8.15], [-1.54, 3.29, 8.19], [-1.54, 2.17, 9.76], [-3.08, 1.08, 9.74], [-3.08, 0.0, 11.28], [-1.54, 3.27, 11.28], [-1.54, 2.18, 12.81], [-3.08, 1.09, 12.81], [-3.08, 0.0, 14.35], [-1.54, 3.26, 14.35], [-1.54, 2.18, 15.89], [-3.08, 1.09, 15.89], [-3.08, 0.0, 17.43], [-1.54, 3.26, 17.43], [-1.53, 2.17, 18.96], [-3.07, 1.09, 18.96], [-3.07, 8.7, 20.5], [-1.54, 3.25, 20.5], [-1.52, 2.17, 22.07], [-3.07, 1.12, 22.01], [-3.16, 0.05, 23.49], [-1.54, 3.3, 23.57], [-1.54, 6.3, 6.92], [-3.08, 5.48, 6.68], [-3.08, 4.35, 8.15], [-1.54, 7.64, 8.19], [-1.54, 6.52, 9.76], [-3.08, 5.43, 9.74], [-3.08, 4.35, 11.28], [-1.54, 7.62, 11.28], [-1.54, 6.53, 12.81], [-3.08, 5.44, 12.81], [-3.08, 4.35, 14.35], [-1.54, 7.61, 14.35], [-1.54, 6.53, 15.89], [-3.08, 5.44, 15.89], [-3.08, 4.35, 17.43], [-1.54, 7.61, 17.43], [-1.53, 6.53, 18.98], [-3.08, 5.45, 18.96], [-3.09, 4.34, 20.46], [-1.53, 7.62, 20.52], [-1.53, 6.52, 22.05], [-3.09, 5.49, 22.02], [-3.07, 4.12, 23.19], [-1.62, 7.68, 23.55], [-7.69, 1.95, 6.92], [-0.0, 1.13, 6.68], [-0.0, 0.0, 8.15], [-7.69, 3.29, 8.19], [-7.69, 2.17, 9.76], [-0.0, 1.08, 9.74], [-0.0, 0.0, 11.28], [-7.69, 3.27, 11.28], [-7.69, 2.18, 12.81], [0.0, 1.09, 12.81], [-9.23, 0.0, 14.35], [-7.69, 3.26, 14.35], [-7.69, 2.18, 15.89], [-9.23, 1.09, 15.89], [-9.23, 0.0, 17.43], [-7.69, 3.26, 17.43], [-7.69, 2.18, 18.97], [0.0, 1.09, 18.97], [-9.21, 8.71, 20.52], [-7.69, 3.26, 20.51], [-7.65, 2.17, 22.08], [-9.21, 1.1, 22.07], [-9.2, 8.67, 23.64], [-7.55, 3.28, 23.55], [-7.69, 6.3, 6.92], [-0.0, 5.48, 6.68], [-0.0, 4.35, 8.15], [-7.69, 7.64, 8.19], [-7.69, 6.52, 9.76], [-0.0, 5.43, 9.74], [-0.0, 4.35, 11.28], [-7.69, 7.62, 11.28], [-7.69, 6.53, 12.81], [0.0, 5.44, 12.81], [-9.23, 4.35, 14.35], [-7.69, 7.61, 14.35], [-7.69, 6.53, 15.89], [-9.23, 5.44, 15.89], [-9.23, 4.35, 17.43], [-7.69, 7.61, 17.43], [-7.69, 6.53, 18.97], [-0.0, 5.44, 18.98], [-0.0, 4.33, 20.51], [-7.7, 7.6, 20.5], [-7.72, 6.5, 22.05], [-0.02, 5.41, 22.1], [-9.16, 4.13, 23.51], [-7.77, 7.48, 23.55], [-8.04, 6.27, 44.52], [-7.12, 0.18, 43.61], [-8.96, 8.01, 41.97], [-6.19, 7.14, 42.0], [-8.04, 6.27, 40.37], [-7.11, 0.18, 39.52], [-8.03, 6.27, 37.42], [-7.11, 0.18, 36.58], [-8.96, 8.01, 34.97], [-6.19, 7.14, 34.98], [-8.04, 6.27, 33.37], [-7.11, 0.18, 32.53], [-8.03, 6.27, 30.42], [-7.09, 0.2, 29.59], [-8.92, 8.08, 27.87], [-6.24, 7.14, 27.97], [-8.08, 6.56, 26.12], [-6.8, 0.43, 25.62], [-4.35, 8.01, 44.52], [-3.43, 1.92, 43.61], [-5.27, 1.05, 41.97], [-2.5, 0.18, 42.0], [-4.35, 8.01, 40.37], [-3.42, 1.92, 39.52], [-4.34, 8.01, 37.42], [-3.42, 1.92, 36.58], [-5.27, 1.05, 34.97], [-2.5, 0.18, 34.98], [-4.34, 8.01, 33.37], [-3.42, 1.92, 32.53], [-4.34, 8.01, 30.42], [-3.42, 1.89, 29.59], [-5.18, 1.06, 28.02], [-2.43, 0.07, 27.99], [-4.37, 7.84, 26.43], [-3.18, 1.35, 25.37], [-6.19, 2.79, 44.52], [-5.27, 5.4, 43.61], [-7.11, 4.53, 41.97], [-4.34, 3.66, 42.0], [-6.2, 2.79, 40.37], [-5.27, 5.4, 39.52], [-6.19, 2.79, 37.42], [-5.27, 5.4, 36.58], [-7.11, 4.53, 34.97], [-4.34, 3.66, 34.98], [-6.19, 2.79, 33.37], [-5.27, 5.4, 32.53], [-6.19, 2.79, 30.42], [-5.28, 5.38, 29.59], [-7.04, 4.55, 28.06], [-4.31, 3.58, 27.84], [-6.22, 2.92, 26.35], [-5.59, 5.43, 25.38], [-2.5, 4.53, 44.52], [-1.58, 7.14, 43.61], [-3.42, 6.27, 41.97], [-0.65, 5.4, 42.0], [-2.5, 4.53, 40.37], [-1.57, 7.14, 39.52], [-2.5, 4.53, 37.42], [-1.58, 7.14, 36.58], [-3.42, 6.27, 34.97], [-0.65, 5.4, 34.98], [-2.5, 4.53, 33.37], [-1.57, 7.14, 32.53], [-2.5, 4.53, 30.42], [-1.58, 7.14, 29.61], [-3.46, 6.1, 27.86], [-0.8, 5.53, 28.01], [-2.55, 4.31, 26.26], [-1.69, 6.87, 25.19], [-0.66, 1.05, 44.52], [-8.96, 3.66, 43.61], [-1.57, 2.79, 41.97], [-8.04, 1.92, 42.0], [-0.66, 1.05, 40.37], [-8.96, 3.66, 39.52], [-0.65, 1.05, 37.42], [-8.96, 3.66, 36.58], [-1.58, 2.79, 34.97], [-8.04, 1.92, 34.98], [-0.65, 1.05, 33.37], [-8.96, 3.66, 32.53], [-0.65, 1.05, 30.42], [-8.96, 3.72, 29.54], [-1.69, 2.78, 27.94], [-7.99, 1.97, 28.0], [-0.54, 1.12, 26.4], [-9.0, 3.96, 25.88]], "largest_force_eV_per_A": 0.028}, "run_times": ["structure search with the learned potential PET-MAD and D3 (234 atoms): 665 s on 16 vCPUs (AMD EPYC).", "r²SCAN+rVV10 potentials and edges of a bulk crystal in our DFT code, 2 runs (2 to 6 atoms): 6 to 9 s each on 16 vCPUs (Intel Xeon).", "HSE06 band edges of a bulk crystal in our DFT code, 2 runs (2 to 6 atoms): 8 to 19 s each on 16 vCPUs (Intel Xeon).", "r²SCAN+rVV10 relaxation of a slab in our DFT code, 3 runs (90 to 234 atoms): 67 to 1,006 s each on 16 vCPUs (AMD EPYC, Intel Xeon).", "r²SCAN+rVV10 single point of a slab in our DFT code, 3 runs (90 to 234 atoms): 62 to 327 s each on 16 vCPUs (Intel Xeon)."]}